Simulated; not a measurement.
{"material": "P6₃/mmc Ru(0001) on P-3m1 Ge₂Sb₂Te₅(0001)", "family": "metals on semiconductors and insulators", "design": {"substrate": "Ge2Sb2Te5", "film": "Ru", "fit": 1}, "method": "One abrupt interface between two stoichiometric slabs in vacuum, at 0 K, with the film strained to the substrate. Indices are on the axes of each space group's standard setting. Each crystal was relaxed beforehand in r²SCAN+rVV10 in VASP. The learned potential PET-MAD ranked its faces and endings, and with D3 chose the arrangement, and but for magnetic metals and some other magnets set the film's thinning and inner displacements and each slab's far face, which DFT holds as they are. r²SCAN+rVV10 in our DFT code (PAW, 480 eV, dipole correction) relaxed up to 6 Å on each side of the interface, and the same atoms of each slab alone, for up to three pairs of endings. The values are those of the pair with the highest work of separation less the cost of its two cuts, which is the potential's less what the bare slabs gain in DFT. Band edges are those of the unstrained bulk crystals in HSE06, plus any spin–orbit shift from r²SCAN in VASP, lined up by the atoms' potentials in each slab's middle, and followed to the interface along any field there.", "check_against_measurements": {"summary": "The barriers were compared with published measurements on 249 pairs, whatever face was measured and with a pair's two barriers related by its measured gap, and were 0.45 eV off for electrons and 0.53 for holes (root mean square), with the largest misses on wide gaps. Their differences between two substrates under one metal beat predicting none, though for electrons only narrowly without the gaps of over 5 eV, but those between two metals on one substrate didn't: they were 0.44 eV off against 0.38, though 70% of those measured at 0.2 eV or more had the right sign. The works were compared with those of 62 pairs, mostly from liquid drops on ceramics or glass and then raised by 28% (the median by which the solid metals' calculated surface energies exceed their liquids' measured surface tensions), and were 0.76 J/m² too high on average, most of all on nitrides, SiC and diamond, and their differences were worse than predicting none (1.04 against 0.54 J/m²). The dipole is unchecked. Where two metals' barriers were calculated to differ by 0.65 eV or more, the measured difference was typically a third of that, so a ranking of metals is the calculation's, and may not hold in real contacts. The 25 electron barriers that were calculated at 0.6 eV or less, with 1.5 eV or more for holes, were 0.5 eV too low on average. About a fifth of the library was added after this comparison: most of its magnets, ordered alloys and semimetals, every crystal of over 24 atoms, and those with Pr, Nd or a noble gas. Eleven electron barriers with those metals, seven of them Cr's, were then 0.77 eV off, or 0.43 without Cr on BN, which was 2.2 eV too low. Three more were stopped unfinished.", "properties": {"electron barrier": {"bar": "missed, with an error in a change of substrate of 0.63 eV, against a bar of 0.40 and 1.31 for predicting no change", "least_change_taken_as_resolved": "0.65 eV"}, "hole barrier": {"bar": "missed, with an error in a change of substrate of 0.80 eV, against a bar of 0.40 and 1.71 for predicting no change", "least_change_taken_as_resolved": "0.8 eV"}}, "failed": {"a barrier's change between two metals on one substrate": "an error of 0.44 eV, against a bar of 0.40 and 0.38 for predicting no change", "work of separation": "an error in a change of 1.04 J/m², against a bar of 0.45 and 0.54 for predicting no change"}}, "known_limit": "Against measurements of liquid metals on crystals with a gap, this method's works of separation did worse than predicting no change. They are those of ideal, clean faces, and can be many times the measured ones, above all on diamond, SiC and nitrides.", "warnings": ["Spin–orbit coupling may close or invert Ge₂Sb₂Te₅'s gap, which these edges don't allow for, so they may be out by a few tenths of an eV.", "Ge₂Sb₂Te₅ is a small ordered cell, which stands for a crystal whose mixed atoms are usually disordered. Its gap and band edges may differ from a random one's by a few tenths of an eV.", "Nothing tests how far the two crystals would react in time, or whether this interface could be grown. Other faces, endings or oxygen contents can give very different values."], "substrate": {"formula": "Ge2Sb2Te5", "space_group": "P-3m1", "lattice_lengths_A": [4.243, 4.243, 17.33], "face": "(0001)", "cells_in_the_ending": 1, "outer_planes_before_relaxing": "Te, Sb at 1.7 Å", "on_the_relaxed_bare_face": "each element's outermost atom lies at a depth of 0.0 Å for Te, 1.7 Å for Sb and 5.4 Å for Ge", "hse06_gap_eV": 0.33, "r2scan_rvv10_gap_without_spin_orbit_coupling_eV": 0.37, "spin_orbit_coupling_included": true, "bare_ionisation_energy_eV": 4.66, "bare_electron_affinity_eV": 4.33}, "film": {"formula": "Ru", "space_group": "P6_3/mmc", "lattice_lengths_A": [2.699, 2.699, 4.267], "face": "(0001)", "cells_in_the_ending": 1, "outer_planes_before_relaxing": "Ru, Ru at 2.1 Å", "note": "The lattice lengths are the unstrained crystal's, and the bare levels the strained film's.", "bare_work_function_eV": 5.01}, "fit": "7 cells of Ru(0001) on 3 of Ge₂Sb₂Te₅(0001), with [1-540] along [1-100], in 46.8 Å² and 96 atoms; the film is strained by +2.9% and +2.9% in the plane and −1.3% along its normal", "values": {"electron_barrier_eV": 0.01, "hole_barrier_eV": 0.32, "work_of_separation_J_per_m2": 1.82, "shortest_distance_across_A": 2.57, "interface_dipole_eV": 0.67}, "standard_errors": {}, "definitions": {"electron_barrier_eV": "The substrate's conduction edge less the Fermi level.", "hole_barrier_eV": "The Fermi level less the substrate's valence edge.", "work_of_separation_J_per_m2": "The energy to part the interface into two relaxed slabs, with the film still strained.", "shortest_distance_across_A": "The shortest distance between an atom of the substrate and one of the film.", "interface_dipole_eV": "How far joining raises the film's levels against the substrate's, from where a common vacuum level puts them."}, "search": ["the learned potential PET-MAD, with D3's dispersion, relaxed 32 placings, and has a work of separation of 1.97 J/m² for this one", "Ge₂Sb₂Te₅ ends, before relaxing and in one cell of its face, in Te, Sb at 1.7 Å", "Ru ends, before relaxing and in one cell of its face, in Ru, Ru at 2.1 Å"], "other_endings": [], "bonding": "shortest distance across 2.57 Å (Ru–Te, the film's atom first); contacts within 1.17 times their covalent radii and 0.7 Å of both atoms' shortest: Ru–Te 15.0 per nm² at 2.57–2.73 Å", "structure": {"cell_A": [[0.0, 7.35, 0.0], [-6.365, -3.675, 0.0], [0.0, 0.0, 57.6]], "symbols": "Te Sb Te Ge Te Ge Te Sb Te Te Sb Te Ge Te Ge Te Sb Te Te Sb Te Ge Te Ge Te Sb Te Te Sb Te Ge Te Ge Te Sb Te Te Sb Te Ge Te Ge Te Sb Te Te Sb Te Ge Te Ge Te Sb Te Ru Ru Ru Ru Ru Ru Ru Ru Ru Ru Ru Ru Ru Ru Ru Ru Ru Ru Ru Ru Ru Ru Ru Ru Ru Ru Ru Ru Ru Ru Ru Ru Ru Ru Ru Ru Ru Ru Ru Ru Ru Ru", "substrate_atoms": 54, "positions_from_the_learned_potential_A": [[-2.12, 1.23, 6.62], [-4.24, 0.0, 8.33], [-4.24, 2.45, 10.34], [-2.12, 1.22, 12.0], [-4.24, -0.0, 13.72], [-4.24, 2.45, 15.44], [-2.12, 1.22, 17.1], [-4.24, -0.0, 19.13], [-4.24, 2.45, 20.83], [-2.12, 1.22, 23.94], [-4.24, -0.0, 25.65], [-4.24, 2.45, 27.67], [-2.12, 1.22, 29.33], [-4.24, -0.0, 31.05], [-4.24, 2.45, 32.77], [-2.18, 1.26, 34.5], [-4.25, -0.02, 36.42], [-4.25, 2.45, 38.05], [-4.24, -2.45, 6.62], [-6.36, -3.67, 8.33], [-6.36, -1.22, 10.34], [-4.24, -2.45, 12.0], [0.0, 0.0, 13.72], [0.0, 2.45, 15.44], [-4.24, -2.45, 17.1], [0.0, 0.0, 19.13], [0.0, 2.45, 20.83], [-4.24, -2.45, 23.94], [0.0, 0.0, 25.65], [0.0, 2.45, 27.67], [-4.24, -2.45, 29.33], [0.0, 0.0, 31.05], [0.0, 2.45, 32.77], [-4.25, 4.84, 34.5], [-0.02, 0.01, 36.42], [-0.01, 2.45, 38.44], [-6.36, 1.23, 6.62], [-2.12, 3.68, 8.33], [-2.12, -1.22, 10.34], [-6.36, 1.22, 12.0], [-2.12, 3.67, 13.72], [-2.12, 6.12, 15.44], [-6.36, 1.22, 17.1], [-2.12, 3.67, 19.13], [-2.12, 6.12, 20.83], [-6.36, 1.22, 23.94], [-2.12, 3.67, 25.65], [-2.12, 6.12, 27.67], [-6.36, 1.22, 29.33], [-2.12, 3.67, 31.05], [-2.12, 6.12, 32.77], [-6.31, 1.25, 34.5], [-2.11, 3.68, 36.42], [-2.13, -1.22, 38.41], [-1.82, 0.35, 50.98], [-3.34, -0.17, 48.96], [-1.82, 0.35, 46.84], [-3.34, -0.17, 44.76], [-1.83, 0.35, 42.62], [-3.34, -0.17, 40.6], [-3.64, -1.75, 50.98], [-5.16, -2.27, 48.96], [-3.64, -1.75, 46.84], [-5.16, -2.26, 44.75], [-3.64, -1.75, 42.62], [-5.16, -2.28, 40.6], [-0.91, 5.08, 50.98], [-2.43, 4.55, 48.96], [-0.91, 5.08, 46.84], [-2.43, 4.56, 44.75], [-0.91, 5.08, 42.62], [-2.44, 4.56, 40.6], [-5.46, 3.5, 50.98], [-0.61, 6.65, 48.96], [-5.46, 3.5, 46.84], [-0.61, 6.66, 44.76], [-5.46, 3.5, 42.64], [-0.61, 6.65, 40.6], [-2.73, 2.98, 50.98], [-4.25, 2.45, 48.96], [-2.73, 2.98, 46.84], [-4.25, 2.45, 44.76], [-2.74, 2.97, 42.64], [-4.25, 2.45, 40.61], [-0.0, 2.45, 50.98], [-1.52, 1.93, 48.96], [-0.0, 2.45, 46.84], [-1.52, 1.93, 44.75], [-0.01, 2.45, 42.62], [-1.53, 1.93, 40.6], [-4.55, 0.88, 50.98], [-6.07, 0.35, 48.96], [-4.55, 0.88, 46.84], [-6.07, 0.35, 44.75], [-4.56, 0.88, 42.64], [-6.06, 0.36, 40.6]], "relaxed_positions_A": [[-2.12, 1.23, 6.62], [-4.24, 0.0, 8.33], [-4.24, 2.45, 10.34], [-2.12, 1.22, 12.0], [-4.24, 0.0, 13.72], [-4.24, 2.45, 15.44], [-2.12, 1.22, 17.1], [-4.24, 0.0, 19.13], [-4.24, 2.45, 20.83], [-2.12, 1.22, 23.94], [-4.24, 0.0, 25.65], [-4.24, 2.45, 27.67], [-2.12, 1.22, 29.33], [-4.24, 0.0, 31.05], [-4.24, 2.45, 32.77], [-2.13, 1.28, 34.45], [-4.25, -0.02, 36.43], [-4.25, 2.45, 38.05], [-4.24, -2.45, 6.62], [-6.36, -3.67, 8.33], [-6.36, -1.22, 10.34], [-4.24, -2.45, 12.0], [0.0, 0.0, 13.72], [0.0, 2.45, 15.44], [-4.24, -2.45, 17.1], [0.0, 0.0, 19.13], [0.0, 2.45, 20.83], [-4.24, -2.45, 23.94], [0.0, 0.0, 25.65], [0.0, 2.45, 27.67], [-4.24, -2.45, 29.33], [0.0, 0.0, 31.05], [0.0, 2.45, 32.77], [-4.29, 4.87, 34.45], [-0.03, 0.02, 36.44], [-0.0, 2.46, 38.44], [-6.36, 1.23, 6.62], [-2.12, 3.68, 8.33], [-2.12, -1.22, 10.34], [-6.36, 1.22, 12.0], [-2.12, 3.67, 13.72], [-2.12, 6.12, 15.44], [-6.36, 1.22, 17.1], [-2.12, 3.67, 19.13], [-2.12, 6.12, 20.83], [-6.36, 1.22, 23.94], [-2.12, 3.67, 25.65], [-2.12, 6.12, 27.67], [-6.36, 1.22, 29.33], [-2.12, 3.67, 31.05], [-2.12, 6.12, 32.77], [-6.32, 1.2, 34.45], [-2.11, 3.69, 36.44], [-2.13, -1.22, 38.42], [-1.82, 0.36, 50.98], [-3.34, -0.17, 48.96], [-1.82, 0.36, 46.84], [-3.34, -0.17, 44.73], [-1.83, 0.36, 42.63], [-3.33, -0.16, 40.63], [-3.64, -1.74, 50.98], [-5.16, -2.27, 48.96], [-3.64, -1.74, 46.84], [-5.16, -2.26, 44.73], [-3.65, -1.75, 42.63], [-5.17, -2.28, 40.62], [-0.91, 5.08, 50.98], [-2.43, 4.56, 48.96], [-0.92, 5.08, 46.84], [-2.43, 4.56, 44.73], [-0.91, 5.08, 42.63], [-2.44, 4.56, 40.63], [-5.46, 3.51, 50.98], [-0.61, 6.66, 48.96], [-5.46, 3.51, 46.84], [-0.61, 6.66, 44.73], [-5.46, 3.51, 42.65], [-0.61, 6.64, 40.63], [-2.73, 2.98, 50.98], [-4.25, 2.46, 48.96], [-2.73, 2.98, 46.84], [-4.25, 2.46, 44.73], [-2.73, 2.98, 42.65], [-4.25, 2.46, 40.62], [-0.01, 2.46, 50.98], [-1.52, 1.93, 48.96], [-0.01, 2.46, 46.84], [-1.52, 1.93, 44.73], [-0.01, 2.46, 42.62], [-1.53, 1.95, 40.62], [-4.55, 0.88, 50.98], [-6.07, 0.36, 48.96], [-4.55, 0.88, 46.84], [-6.07, 0.35, 44.73], [-4.55, 0.88, 42.65], [-6.05, 0.35, 40.62]], "largest_force_eV_per_A": 0.01}, "run_times": ["structure search with the learned potential PET-MAD and D3 (96 atoms): 120 s on 16 vCPUs (Intel Xeon).", "r²SCAN+rVV10 potentials and edges of a bulk crystal in our DFT code (9 atoms): 9 s on 16 vCPUs (AMD EPYC).", "HSE06 band edges of a bulk crystal in our DFT code (9 atoms): 17 s on 16 vCPUs (AMD EPYC).", "r²SCAN+rVV10 relaxation of a slab in our DFT code, 3 runs (42 to 96 atoms): 77 to 805 s each on 16 vCPUs (Intel Xeon).", "r²SCAN+rVV10 single point of a slab in our DFT code (96 atoms): 190 s on 60 vCPUs (AMD EPYC).", "r²SCAN+rVV10 single point of a slab in our DFT code, 2 runs (42 to 54 atoms): 70 to 169 s each on 16 vCPUs (Intel Xeon)."]}